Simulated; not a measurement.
{"series": "Adsorption of the hydrides of C, N, O and F on TiN(111), with a full layer of NH in the places of the next N, beyond DFT", "what_changes": "the element", "about": "These values are gathered from the members' own records, and the series may have further members that aren't given here. A pair of members is compared in the methods that have both. The methods disagree on it if two put it in opposite orders, each by more than any stated margin, and it's otherwise too close to tell if one is within that margin. Signs are counted likewise. A percentage is null where the mean size is within the margin. Agreement between methods doesn't show that they're right.", "quantities": [{"quantity": "adsorption energy, in eV", "methods_and_checks": ["Plane-wave PAW DFT, with one adsorbate in a periodic slab's cell. A learned potential proposed the poses, r²SCAN+rVV10 relaxed the best, and the other functionals took its lowest structure, which they relaxed again on metals and left as it was elsewhere, so another form may be lower in them. Each value is for the lowest structure found in which the adsorbate stays whole, counted from the clean slab and the free adsorbate, and is negative for binding. A member that reacted in every start, or in effect in its lowest structure, is missing. Reactions weren't searched for and no barrier was calculated, so a member with no remark on a lower product may be only metastable too. Members can also differ in their cell, as each one's coverage shows, and unlike surfaces in their slab's thickness and in how fully they're ended. The methods beyond DFT are single points on r²SCAN+rVV10's structures. The RPA takes the whole slab and PBEsol's orbitals, and rSE adds renormalised single excitations. A CCSD(T)-corrected value is RPA+rSE's on the slab, or failing that r²SCAN+rVV10's, plus CCSD(T)'s difference from it on a capped cluster."], "members": [{"member": "NH3", "note": "1.1 per nm²; hydrogen-bonded; in r²SCAN+rVV10 its class is unchecked against measurements; in RPA its class is unchecked against measurements", "RPA": -0.16, "r²SCAN+rVV10": -0.23, "rev-vdW-DF2": -0.2, "vdW-DF2": -0.2}, {"member": "H2O", "note": "1.1 per nm²; hydrogen-bonded; in r²SCAN+rVV10 its class is unchecked against measurements; in RPA its class is unchecked against measurements", "RPA": -0.22, "r²SCAN+rVV10": -0.33, "rev-vdW-DF2": -0.26, "vdW-DF2": -0.24}, {"member": "HF", "note": "1.1 per nm²; hydrogen-bonded; in r²SCAN+rVV10 its class is unchecked against measurements; in RPA its class is unchecked against measurements", "RPA": -0.33, "r²SCAN+rVV10": -0.5, "rev-vdW-DF2": -0.42, "vdW-DF2": -0.33}], "agreement": {"margin": 0.05, "all methods": {"on_each_member's_sign": {"agree": 3, "disagree": 0}, "on_each_pair's_order": {"agree": 2, "disagree": 0, "too_close_to_tell": 1}}, "r²SCAN+rVV10 against RPA": {"on_each_member's_sign": {"agree": 3, "disagree": 0}, "on_each_pair's_order": {"agree": 3, "disagree": 0}, "mean_difference": -0.117, "mean_absolute_difference_as_percent_of_the_mean_size": 49.3, "mean_absolute_difference_in_changes_between_members_as_percent_of_their_mean_size": 58.8}, "rev-vdW-DF2 against RPA": {"on_each_member's_sign": {"agree": 3, "disagree": 0}, "on_each_pair's_order": {"agree": 3, "disagree": 0}, "mean_difference": -0.0567, "mean_absolute_difference_as_percent_of_the_mean_size": 23.9, "mean_absolute_difference_in_changes_between_members_as_percent_of_their_mean_size": 29.4}, "vdW-DF2 against RPA": {"on_each_member's_sign": {"agree": 3, "disagree": 0}, "on_each_pair's_order": {"agree": 2, "disagree": 0, "too_close_to_tell": 1}, "mean_difference": -0.02, "mean_absolute_difference_as_percent_of_the_mean_size": 8.5, "mean_absolute_difference_in_changes_between_members_as_percent_of_their_mean_size": 23.5}}}]}